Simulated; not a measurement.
{"formula": "Y2RhSbO7", "space_group": "Imma", "property": "infrared spectrum", "method": {"name": "r²SCAN, from the harmonic vibrations at Γ and the Born charges", "program": "dft", "known_error": "In our tests of r²SCAN on 200 measured infrared and Raman lines of 41 crystals, half of the frequencies were within 1.6% and nine in ten within 7%, soft ones worst, but no intensity was compared with a measurement."}, "notes": ["By symmetry, the optical modes are 6Ag + 3B1g + 6B2g + 6B3g, seen in Raman spectra alone; 13B1u + 11B2u + 11B3u, seen in infrared spectra alone; and 7Au, seen in neither.", "Only a few kinds of bond are examined in naming a mode's motion, so it may also stretch others.", "The lines are at their harmonic, transverse frequencies. Stability away from Γ wasn't calculated. Intensities are areas, averaged over directions and for a mole of the formula as it's written. A relative one has the largest as 100, and is null where symmetry forbids the line. Brackets give the direction of the field that is absorbed. Only the main shares of the kinetic energy are given.", "The values leave out spin–orbit coupling.", "The remaining notes are on the crystal's structure and ground state.", "In our tests on compounds of Rh, Ir, Pd, Pt or Au with oxygen or a halogen, the gap in r²SCAN was typically 30 to 50% narrower than HSE06's, which may itself be too wide."], "caution": "Some of these results are doubtful; see the notes after them.", "values": {"infrared_active_lines": 35, "strongest_line_cm-1": 414, "its_intensity_km_per_mol": 1254, "total_intensity_km_per_mol": 8278, "highest_polar_longitudinal_frequency_cm-1": 770, "lines": [{"frequency_cm-1": 80, "symmetry": "B2u (∥ b)", "relative_intensity": 0, "raman_active": false, "kinetic_energy": "Y 96%"}, {"frequency_cm-1": 93, "symmetry": "Au", "relative_intensity": null, "raman_active": false, "kinetic_energy": "Y 98%"}, {"frequency_cm-1": 104, "symmetry": "B3u (∥ a)", "relative_intensity": 0, "raman_active": false, "kinetic_energy": "Y 99%"}, {"frequency_cm-1": 119, "symmetry": "B2u (∥ b)", "relative_intensity": 9, "raman_active": false, "kinetic_energy": "Y 48%, Sb 43%"}, {"frequency_cm-1": 121, "symmetry": "B1u (∥ c)", "relative_intensity": 3, "raman_active": false, "kinetic_energy": "Y 66%, Sb 19%"}, {"frequency_cm-1": 129, "symmetry": "Au", "relative_intensity": null, "raman_active": false, "kinetic_energy": "Y 68%, Sb 24%"}, {"frequency_cm-1": 141, "symmetry": "B3u (∥ a)", "relative_intensity": 19, "raman_active": false, "kinetic_energy": "Y 53%, Rh 29%"}, {"frequency_cm-1": 142, "symmetry": "B1u (∥ c)", "relative_intensity": 13, "raman_active": false, "kinetic_energy": "Y 58%, Rh 21%"}, {"frequency_cm-1": 181, "symmetry": "B3u (∥ a)", "relative_intensity": 9, "raman_active": false, "kinetic_energy": "Y 66%"}, {"frequency_cm-1": 181, "symmetry": "B2u (∥ b)", "relative_intensity": 2, "raman_active": false, "kinetic_energy": "Y 48%, Sb 43%"}, {"frequency_cm-1": 183, "symmetry": "B1u (∥ c)", "relative_intensity": 5, "raman_active": false, "kinetic_energy": "Y 85%"}, {"frequency_cm-1": 193, "symmetry": "Au", "relative_intensity": null, "raman_active": false, "kinetic_energy": "Rh 64%, Sb 17%, O 17%"}, {"frequency_cm-1": 195, "symmetry": "B2u (∥ b)", "relative_intensity": 2, "raman_active": false, "kinetic_energy": "Y 37%, Rh 31%, Sb 24%"}, {"frequency_cm-1": 205, "symmetry": "B3u (∥ a)", "relative_intensity": 1, "raman_active": false, "kinetic_energy": "Rh 53%, Y 22%, O 16%"}, {"frequency_cm-1": 226, "symmetry": "B1u (∥ c)", "relative_intensity": 0, "raman_active": false, "kinetic_energy": "O 32%, Y 25%, Sb 22%"}, {"frequency_cm-1": 228, "symmetry": "Au", "relative_intensity": null, "raman_active": false, "kinetic_energy": "Sb 36%, Y 30%, O 28%"}, {"frequency_cm-1": 233, "symmetry": "B2g", "relative_intensity": null, "raman_active": true, "kinetic_energy": "O 100%"}, {"frequency_cm-1": 235, "symmetry": "B2u (∥ b)", "relative_intensity": 20, "raman_active": false, "kinetic_energy": "Sb 37%, O 33%, Y 20%"}, {"frequency_cm-1": 247, "symmetry": "B1u (∥ c)", "relative_intensity": 10, "raman_active": false, "kinetic_energy": "Rh 42%, O 25%, Sb 19%"}, {"frequency_cm-1": 248, "symmetry": "B3u (∥ a)", "relative_intensity": 5, "raman_active": false, "kinetic_energy": "Rh 56%, O 27%"}, {"frequency_cm-1": 249, "symmetry": "B1g", "relative_intensity": null, "raman_active": true, "kinetic_energy": "O 100%"}, {"frequency_cm-1": 280, "symmetry": "B1u (∥ c)", "relative_intensity": 5, "raman_active": false, "kinetic_energy": "Sb 49%, Rh 32%"}, {"frequency_cm-1": 285, "symmetry": "B3g", "relative_intensity": null, "raman_active": true, "kinetic_energy": "O 100%"}, {"frequency_cm-1": 289, "symmetry": "B2g", "relative_intensity": null, "raman_active": true, "kinetic_energy": "O 100%"}, {"frequency_cm-1": 291, "symmetry": "B3u (∥ a)", "relative_intensity": 2, "raman_active": false, "kinetic_energy": "O 83%"}, {"frequency_cm-1": 317, "symmetry": "Ag", "relative_intensity": null, "raman_active": true, "kinetic_energy": "O 100%"}, {"frequency_cm-1": 328, "symmetry": "B1u (∥ c)", "relative_intensity": 8, "raman_active": false, "kinetic_energy": "O 52%, Y 23%, Rh 19%"}, {"frequency_cm-1": 328, "symmetry": "B3u (∥ a)", "relative_intensity": 0, "raman_active": false, "kinetic_energy": "O 92%"}, {"frequency_cm-1": 336, "symmetry": "B1u (∥ c)", "relative_intensity": 5, "raman_active": false, "kinetic_energy": "Y 60%, O 37%"}, {"frequency_cm-1": 340, "symmetry": "B2u (∥ b)", "relative_intensity": 1, "raman_active": false, "kinetic_energy": "O 75%"}, {"frequency_cm-1": 343, "symmetry": "Au", "relative_intensity": null, "raman_active": false, "kinetic_energy": "O 90%"}, {"frequency_cm-1": 360, "symmetry": "B2u (∥ b)", "relative_intensity": 4, "raman_active": false, "kinetic_energy": "O 95%"}, {"frequency_cm-1": 364, "symmetry": "B3g", "relative_intensity": null, "raman_active": true, "kinetic_energy": "O 100%"}, {"frequency_cm-1": 380, "symmetry": "B2u (∥ b)", "relative_intensity": 77, "raman_active": false, "kinetic_energy": "O 89%"}, {"frequency_cm-1": 395, "symmetry": "B1g", "relative_intensity": null, "raman_active": true, "kinetic_energy": "O 100%"}, {"frequency_cm-1": 405, "symmetry": "B1u (∥ c)", "relative_intensity": 82, "raman_active": false, "kinetic_energy": "O 70%, Y 16%"}, {"frequency_cm-1": 413, "symmetry": "Ag", "relative_intensity": null, "raman_active": true, "kinetic_energy": "O 100%"}, {"frequency_cm-1": 414, "symmetry": "B3u (∥ a)", "relative_intensity": 100, "raman_active": false, "kinetic_energy": "O 71%"}, {"frequency_cm-1": 417, "symmetry": "B3g", "relative_intensity": null, "raman_active": true, "kinetic_energy": "O 100%"}, {"frequency_cm-1": 430, "symmetry": "Ag", "relative_intensity": null, "raman_active": true, "kinetic_energy": "O 100%"}, {"frequency_cm-1": 442, "symmetry": "B1u (∥ c)", "relative_intensity": 23, "raman_active": false, "kinetic_energy": "O 82%"}, {"frequency_cm-1": 442, "symmetry": "B2g", "relative_intensity": null, "raman_active": true, "kinetic_energy": "O 100%"}, {"frequency_cm-1": 463, "symmetry": "B2u (∥ b)", "relative_intensity": 84, "raman_active": false, "kinetic_energy": "O 77%, Rh 20%", "motion": "stretches Rh–O"}, {"frequency_cm-1": 476, "symmetry": "Au", "relative_intensity": null, "raman_active": false, "kinetic_energy": "O 65%, Rh 22%"}, {"frequency_cm-1": 482, "symmetry": "B3u (∥ a)", "relative_intensity": 3, "raman_active": false, "kinetic_energy": "O 84%"}, {"frequency_cm-1": 485, "symmetry": "B1u (∥ c)", "relative_intensity": 0, "raman_active": false, "kinetic_energy": "O 76%, Sb 18%"}, {"frequency_cm-1": 503, "symmetry": "B1u (∥ c)", "relative_intensity": 7, "raman_active": false, "kinetic_energy": "O 82%, Rh 17%", "motion": "stretches Rh–O"}, {"frequency_cm-1": 508, "symmetry": "Ag", "relative_intensity": null, "raman_active": true, "kinetic_energy": "O 100%"}, {"frequency_cm-1": 525, "symmetry": "B3g", "relative_intensity": null, "raman_active": true, "kinetic_energy": "O 100%"}, {"frequency_cm-1": 538, "symmetry": "B3u (∥ a)", "relative_intensity": 40, "raman_active": false, "kinetic_energy": "O 89%", "motion": "stretches Rh–O"}, {"frequency_cm-1": 553, "symmetry": "Ag", "relative_intensity": null, "raman_active": true, "kinetic_energy": "O 100%"}, {"frequency_cm-1": 566, "symmetry": "B2g", "relative_intensity": null, "raman_active": true, "kinetic_energy": "O 100%", "motion": "stretches Rh–O"}, {"frequency_cm-1": 581, "symmetry": "B2g", "relative_intensity": null, "raman_active": true, "kinetic_energy": "O 100%"}, {"frequency_cm-1": 621, "symmetry": "B2u (∥ b)", "relative_intensity": 31, "raman_active": false, "kinetic_energy": "O 93%", "motion": "stretches Sb–O"}, {"frequency_cm-1": 633, "symmetry": "B1u (∥ c)", "relative_intensity": 53, "raman_active": false, "kinetic_energy": "O 92%", "motion": "stretches Sb–O"}, {"frequency_cm-1": 639, "symmetry": "B1g", "relative_intensity": null, "raman_active": true, "kinetic_energy": "O 100%", "motion": "stretches Sb–O and Rh–O"}, {"frequency_cm-1": 644, "symmetry": "B3g", "relative_intensity": null, "raman_active": true, "kinetic_energy": "O 100%", "motion": "stretches Sb–O"}, {"frequency_cm-1": 671, "symmetry": "B3u (∥ a)", "relative_intensity": 23, "raman_active": false, "kinetic_energy": "O 94%", "motion": "stretches Sb–O and Rh–O"}, {"frequency_cm-1": 683, "symmetry": "Au", "relative_intensity": null, "raman_active": false, "kinetic_energy": "O 94%", "motion": "stretches Sb–O and Rh–O"}, {"frequency_cm-1": 690, "symmetry": "B2g", "relative_intensity": null, "raman_active": true, "kinetic_energy": "O 100%", "motion": "stretches Sb–O and Rh–O"}, {"frequency_cm-1": 726, "symmetry": "Ag", "relative_intensity": null, "raman_active": true, "kinetic_energy": "O 100%", "motion": "stretches Sb–O and Rh–O"}, {"frequency_cm-1": 751, "symmetry": "B2u (∥ b)", "relative_intensity": 12, "raman_active": false, "kinetic_energy": "O 95%", "motion": "stretches Sb–O"}, {"frequency_cm-1": 773, "symmetry": "B3g", "relative_intensity": null, "raman_active": true, "kinetic_energy": "O 100%", "motion": "stretches Sb–O"}]}, "structure": {"cell": {"a": 7.197, "b": 7.319, "c": 10.195}, "sites": [["Y", "4a", 0, 0, 0], ["Y", "4c", 0.25, 0.25, 0.25], ["Rh", "4d", 0.25, 0.25, 0.75], ["Sb", "4b", 0, 0, 0.5], ["O", "4e", 0, 0.25, 0.1286], ["O", "4e", 0, 0.25, 0.4232], ["O", "4e", 0, 0.25, 0.8486], ["O", "16j", 0.2056, 0.0332, 0.6261]], "relaxed_in": "r²SCAN", "starting_structure": "a guess, made by putting other elements into another crystal's structure, and relaxing or resizing it with learned potentials"}, "ground_state": {"method": "r²SCAN", "program": "dft", "energy_above_hull_meV_per_atom": 0, "magnetic_order": "none"}, "notes_on_the_results": {"notes": ["The second strongest line, at 463 cm⁻¹, is 84% as strong as the strongest, so a small error could make them change places.", "The Born charges, as means over directions and each element's atoms, are 3.93 for Y, 2.33 for Rh, 5.06 for Sb and −2.18 for O. A line's dipole needn't follow from the mean Born charges, since their principal values run from 0.81 to 3.12 for Rh and from −3.18 to −1.53 for O."]}, "run_times": {"this_property": ["r²SCAN DFPT Γ-point phonons, permittivity and Born charges with their ground state (22 atoms, 72 k-points, further k-points of its own for the field's response): 3.1 min on 16 vCPUs (Intel Xeon)."]}}